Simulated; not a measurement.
{"formula": "Mg2TaN3", "space_group": "C2/c", "property": "infrared spectrum", "method": {"name": "r²SCAN, from the harmonic vibrations at Γ and the Born charges", "program": "dft", "known_error": "In our tests of r²SCAN on 200 measured infrared and Raman lines of 41 crystals, half of the frequencies were within 1.6% and nine in ten within 7%, soft ones worst, but no intensity was compared with a measurement."}, "notes": ["By symmetry, the optical modes are 8Ag + 10Bg, seen in Raman spectra alone; and 7Au + 8Bu, seen in infrared spectra alone.", "Only a few kinds of bond are examined in naming a mode's motion, so it may also stretch others.", "The lines are at their harmonic, transverse frequencies. Stability away from Γ wasn't calculated. Intensities are areas, averaged over directions and for a mole of the formula as it's written. A relative one has the largest as 100, and is null where symmetry forbids the line. Brackets give the direction of the field that is absorbed. Only the main shares of the kinetic energy are given.", "The values leave out spin–orbit coupling.", "The remaining notes are on the crystal's structure and ground state.", "The gap in r²SCAN is typically 20 to 30% too narrow, by our tests."], "structure": {"cell": {"a": 9.463, "b": 6.16, "c": 5.681, "beta": 117.45}, "sites": [["Mg", "8f", 0.1642, 0.08, 0.0759], ["Ta", "4e", 0, 0.4109, 0.25], ["N", "4e", 0, 0.0994, 0.25], ["N", "8f", 0.156, 0.431, 0.0748]], "relaxed_in": "r²SCAN", "starting_structure": "a guess, made by putting other elements into another crystal's structure, and relaxing or resizing it with learned potentials"}, "values": {"infrared_active_lines": 15, "strongest_line_cm-1": 311, "its_intensity_km_per_mol": 2706, "total_intensity_km_per_mol": 7817, "highest_polar_longitudinal_frequency_cm-1": 854, "lines": [{"frequency_cm-1": 118, "symmetry": "Bg", "relative_intensity": null, "raman_active": true, "kinetic_energy": "Ta 94%"}, {"frequency_cm-1": 145, "symmetry": "Bu (⊥ b)", "relative_intensity": 21, "raman_active": false, "kinetic_energy": "Mg 49%, Ta 28%, N 23%"}, {"frequency_cm-1": 176, "symmetry": "Ag", "relative_intensity": null, "raman_active": true, "kinetic_energy": "Ta 88%"}, {"frequency_cm-1": 228, "symmetry": "Bg", "relative_intensity": null, "raman_active": true, "kinetic_energy": "Ta 79%, Mg 16%"}, {"frequency_cm-1": 246, "symmetry": "Au (∥ b)", "relative_intensity": 0, "raman_active": false, "kinetic_energy": "Mg 89%"}, {"frequency_cm-1": 258, "symmetry": "Bu (⊥ b)", "relative_intensity": 0, "raman_active": false, "kinetic_energy": "Mg 67%, Ta 19%"}, {"frequency_cm-1": 261, "symmetry": "Ag", "relative_intensity": null, "raman_active": true, "kinetic_energy": "Mg 91%"}, {"frequency_cm-1": 302, "symmetry": "Ag", "relative_intensity": null, "raman_active": true, "kinetic_energy": "Mg 92%"}, {"frequency_cm-1": 311, "symmetry": "Bu (⊥ b)", "relative_intensity": 100, "raman_active": false, "kinetic_energy": "N 68%, Mg 31%", "motion": "stretches Ta–N"}, {"frequency_cm-1": 318, "symmetry": "Bg", "relative_intensity": null, "raman_active": true, "kinetic_energy": "Mg 51%, N 44%"}, {"frequency_cm-1": 336, "symmetry": "Bg", "relative_intensity": null, "raman_active": true, "kinetic_energy": "Mg 84%"}, {"frequency_cm-1": 336, "symmetry": "Au (∥ b)", "relative_intensity": 0, "raman_active": false, "kinetic_energy": "Mg 88%"}, {"frequency_cm-1": 355, "symmetry": "Bu (⊥ b)", "relative_intensity": 3, "raman_active": false, "kinetic_energy": "N 86%"}, {"frequency_cm-1": 363, "symmetry": "Bu (⊥ b)", "relative_intensity": 11, "raman_active": false, "kinetic_energy": "Mg 83%"}, {"frequency_cm-1": 364, "symmetry": "Bg", "relative_intensity": null, "raman_active": true, "kinetic_energy": "Mg 91%"}, {"frequency_cm-1": 375, "symmetry": "Bg", "relative_intensity": null, "raman_active": true, "kinetic_energy": "N 50%, Mg 44%"}, {"frequency_cm-1": 389, "symmetry": "Ag", "relative_intensity": null, "raman_active": true, "kinetic_energy": "Mg 95%"}, {"frequency_cm-1": 390, "symmetry": "Au (∥ b)", "relative_intensity": 8, "raman_active": false, "kinetic_energy": "Mg 94%"}, {"frequency_cm-1": 431, "symmetry": "Ag", "relative_intensity": null, "raman_active": true, "kinetic_energy": "N 87%"}, {"frequency_cm-1": 493, "symmetry": "Au (∥ b)", "relative_intensity": 13, "raman_active": false, "kinetic_energy": "N 89%"}, {"frequency_cm-1": 499, "symmetry": "Bu (⊥ b)", "relative_intensity": 1, "raman_active": false, "kinetic_energy": "N 85%"}, {"frequency_cm-1": 517, "symmetry": "Au (∥ b)", "relative_intensity": 4, "raman_active": false, "kinetic_energy": "N 97%", "motion": "stretches Ta–N"}, {"frequency_cm-1": 518, "symmetry": "Bg", "relative_intensity": null, "raman_active": true, "kinetic_energy": "N 91%"}, {"frequency_cm-1": 537, "symmetry": "Ag", "relative_intensity": null, "raman_active": true, "kinetic_energy": "N 99%", "motion": "stretches Ta–N"}, {"frequency_cm-1": 546, "symmetry": "Bu (⊥ b)", "relative_intensity": 35, "raman_active": false, "kinetic_energy": "N 93%"}, {"frequency_cm-1": 548, "symmetry": "Bg", "relative_intensity": null, "raman_active": true, "kinetic_energy": "N 98%"}, {"frequency_cm-1": 577, "symmetry": "Bu (⊥ b)", "relative_intensity": 38, "raman_active": false, "kinetic_energy": "N 90%", "motion": "stretches Ta–N"}, {"frequency_cm-1": 613, "symmetry": "Bg", "relative_intensity": null, "raman_active": true, "kinetic_energy": "N 100%", "motion": "stretches Ta–N"}, {"frequency_cm-1": 664, "symmetry": "Bg", "relative_intensity": null, "raman_active": true, "kinetic_energy": "N 96%", "motion": "stretches Ta–N"}, {"frequency_cm-1": 674, "symmetry": "Ag", "relative_intensity": null, "raman_active": true, "kinetic_energy": "N 96%", "motion": "stretches Ta–N"}, {"frequency_cm-1": 677, "symmetry": "Au (∥ b)", "relative_intensity": 49, "raman_active": false, "kinetic_energy": "N 92%", "motion": "stretches Ta–N"}, {"frequency_cm-1": 802, "symmetry": "Au (∥ b)", "relative_intensity": 4, "raman_active": false, "kinetic_energy": "N 100%", "motion": "stretches Ta–N"}, {"frequency_cm-1": 813, "symmetry": "Ag", "relative_intensity": null, "raman_active": true, "kinetic_energy": "N 98%", "motion": "stretches Ta–N"}]}, "ground_state": {"method": "r²SCAN", "program": "dft", "energy_above_hull_meV_per_atom": 0, "magnetic_order": "none"}, "notes_on_the_results": {"notes": ["The Born charges, as means over directions and each element's atoms, are 2.05 for Mg, 4.70 for Ta and −2.93 for N. A line's dipole needn't follow from the mean Born charges, since their principal values run from 1.58 to 2.56 for Mg, from 3.19 to 7.17 for Ta and from −4.58 to −1.44 for N."]}, "run_times": {"this_property": ["r²SCAN DFPT Γ-point phonons, permittivity and Born charges with their ground state (12 atoms, 105 k-points, further k-points of its own for the field's response): 19 s on 16 vCPUs (AMD EPYC)."]}}